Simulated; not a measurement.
{"series": "Paramagnetic pairs with Si on a site of Ga in zinc-blende GaP, at the charge 0", "what_changes": "its partner (a small v is a vacancy)", "about": "These values are gathered from the members' own records, and the series may have further members that aren't given here. A pair of members is compared in the methods that have both. The methods disagree on it if two put it in opposite orders, each by more than any stated margin, and it's otherwise too close to tell if one is within that margin. Signs are counted likewise. A percentage is null where the mean size is within the margin. Agreement between methods doesn't show that they're right.", "quantities": [{"quantity": "the principal hyperfine coupling of ⁶⁹Ga, for the shell and along the axis where it's largest in HSE06, in MHz", "methods_and_checks": ["These are calculated by DFT in VASP, in HSE06, a dielectric-dependent PBE0, r²SCAN and PBEsol, all at HSE06's static structure, with no spin–orbit coupling. Even in the hybrids, a small isotropic part can be off by tens of per cent or more for that reason, as each record's tests on radicals show. Each cell has one k-point. For the same spin density a coupling goes as 1/S. Against measured couplings, HSE06's median error in size was 7% for nuclei other than transition-metal guests' own, which passed our check, and 39% for those, which missed it: d³ and d⁵ ions were too small, and the d⁷ and d⁸ ions of Co, Ni and Cu too large."], "members": [{"member": "N_P, S = 1/2", "note": "averaged over more symmetry than its spin has in this cell; its spin is spread widely", "HSE06": 436.0, "DD-PBE0": 418.0, "r²SCAN": 432.0, "PBEsol": 358.0}, {"member": "v_Ga, S = 1", "note": "another state is close", "HSE06": -26.8, "DD-PBE0": -22.1, "r²SCAN": -23.3, "PBEsol": -14.7}], "agreement": {"margin": 1.0, "all methods": {"on_each_member's_sign": {"agree": 2, "disagree": 0}, "on_each_pair's_order": {"agree": 1, "disagree": 0}}, "DD-PBE0 against HSE06": {"on_each_member's_sign": {"agree": 2, "disagree": 0}, "on_each_pair's_order": {"agree": 1, "disagree": 0}, "mean_difference": -6.65, "mean_absolute_difference_as_percent_of_the_mean_size": 4.9, "mean_absolute_difference_in_changes_between_members_as_percent_of_their_mean_size": 4.9}, "r²SCAN against HSE06": {"on_each_member's_sign": {"agree": 2, "disagree": 0}, "on_each_pair's_order": {"agree": 1, "disagree": 0}, "mean_difference": -0.25, "mean_absolute_difference_as_percent_of_the_mean_size": 1.6, "mean_absolute_difference_in_changes_between_members_as_percent_of_their_mean_size": 1.6}, "PBEsol against HSE06": {"on_each_member's_sign": {"agree": 2, "disagree": 0}, "on_each_pair's_order": {"agree": 1, "disagree": 0}, "mean_difference": -33.0, "mean_absolute_difference_as_percent_of_the_mean_size": 19.5, "mean_absolute_difference_in_changes_between_members_as_percent_of_their_mean_size": 19.5}}}, {"quantity": "the principal hyperfine coupling of ³¹P, for the shell and along the axis where it's largest in HSE06, in MHz", "methods_and_checks": ["These are calculated by DFT in VASP, in HSE06, a dielectric-dependent PBE0, r²SCAN and PBEsol, all at HSE06's static structure, with no spin–orbit coupling. Even in the hybrids, a small isotropic part can be off by tens of per cent or more for that reason, as each record's tests on radicals show. Each cell has one k-point. For the same spin density a coupling goes as 1/S. Against measured couplings, HSE06's median error in size was 7% for nuclei other than transition-metal guests' own, which passed our check, and 39% for those, which missed it: d³ and d⁵ ions were too small, and the d⁷ and d⁸ ions of Co, Ni and Cu too large."], "members": [{"member": "N_P, S = 1/2", "note": "averaged over more symmetry than its spin has in this cell; its spin is spread widely", "HSE06": 72.1, "DD-PBE0": 74.6, "r²SCAN": 78.0}, {"member": "v_Ga, S = 1", "note": "another state is close", "HSE06": 436.0, "DD-PBE0": 380.0, "r²SCAN": 443.0, "PBEsol": 332.0}]}]}